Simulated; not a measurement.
{"material": "Cmcm Hf₃AlN(021) on I-42d MgSiAs₂(101)", "family": "metals on semiconductors and insulators", "design": {"substrate": "MgSiAs2", "film": "Hf3AlN", "fit": 1}, "method": "One abrupt interface between two stoichiometric slabs in vacuum, at 0 K, with the film strained to the substrate. Indices are on the axes of each space group's standard setting. Each crystal was relaxed beforehand in r²SCAN+rVV10 in VASP. The learned potential PET-MAD ranked its faces and endings, and with D3 chose the arrangement, and but for magnetic metals and some other magnets set the film's thinning and inner displacements and each slab's far face, which DFT holds as they are. r²SCAN+rVV10 in our DFT code (PAW, 480 eV, dipole correction) relaxed up to 6 Å on each side of the interface, and the same atoms of each slab alone, for up to three pairs of endings. The values are those of the pair with the highest work of separation less the cost of its two cuts, which is the potential's less what the bare slabs gain in DFT. Band edges are those of the unstrained bulk crystals in HSE06, plus any spin–orbit shift from r²SCAN in VASP, lined up by the atoms' potentials in each slab's middle, and followed to the interface along any field there.", "check_against_measurements": {"summary": "The barriers were compared with published measurements on 249 pairs, whatever face was measured and with a pair's two barriers related by its measured gap, and were 0.45 eV off for electrons and 0.53 for holes (root mean square), with the largest misses on wide gaps. Their differences between two substrates under one metal beat predicting none, though for electrons only narrowly without the gaps of over 5 eV, but those between two metals on one substrate didn't: they were 0.44 eV off against 0.38, though 70% of those measured at 0.2 eV or more had the right sign. The works were compared with those of 62 pairs, mostly from liquid drops on ceramics or glass and then raised by 28% (the median by which the solid metals' calculated surface energies exceed their liquids' measured surface tensions), and were 0.76 J/m² too high on average, most of all on nitrides, SiC and diamond, and their differences were worse than predicting none (1.04 against 0.54 J/m²). The dipole is unchecked. Where two metals' barriers were calculated to differ by 0.65 eV or more, the measured difference was typically a third of that, so a ranking of metals is the calculation's, and may not hold in real contacts. The 25 electron barriers that were calculated at 0.6 eV or less, with 1.5 eV or more for holes, were 0.5 eV too low on average. About a fifth of the library was added after this comparison: most of its magnets, ordered alloys and semimetals, every crystal of over 24 atoms, and those with Pr, Nd or a noble gas. Eleven electron barriers with those metals, seven of them Cr's, were then 0.77 eV off, or 0.43 without Cr on BN, which was 2.2 eV too low. Three more were stopped unfinished.", "properties": {"electron barrier": {"bar": "missed, with an error in a change of substrate of 0.63 eV, against a bar of 0.40 and 1.31 for predicting no change", "least_change_taken_as_resolved": "0.65 eV"}, "hole barrier": {"bar": "missed, with an error in a change of substrate of 0.80 eV, against a bar of 0.40 and 1.71 for predicting no change", "least_change_taken_as_resolved": "0.8 eV"}}, "failed": {"a barrier's change between two metals on one substrate": "an error of 0.44 eV, against a bar of 0.40 and 0.38 for predicting no change", "work of separation": "an error in a change of 1.04 J/m², against a bar of 0.45 and 0.54 for predicting no change"}}, "known_limit": "Against measurements of liquid metals on crystals with a gap, this method's works of separation did worse than predicting no change. They are those of ideal, clean faces, and can be many times the measured ones, above all on diamond, SiC and nitrides. Our DFT code often warns that a k-mesh, which is shifted off Γ, lacks the crystal's symmetry. For 107 bulk crystals with that warning, the HSE06 gaps were within 0.1 eV of VASP's. Its effect on the slabs is untested.", "warnings": ["Nothing tests how far the two crystals would react in time, or whether this interface could be grown. Other faces, endings or oxygen contents can give very different values."], "caution": "Some of these results are doubtful; see the notes after them.", "substrate": {"formula": "MgSiAs2", "space_group": "I-42d", "lattice_lengths_A": [5.901, 5.901, 10.67], "face": "(101)", "cells_in_the_ending": 2, "outer_planes_before_relaxing": "As, Mg₂ at 0.6 Å, As₂ at 1.5 Å, Si₂ at 1.9 Å", "on_the_relaxed_bare_face": "each element's outermost atom lies at a depth of 0.0 Å for As, 0.7 Å for Mg and 1.6 Å for Si", "hse06_gap_eV": 1.76, "r2scan_rvv10_gap_without_spin_orbit_coupling_eV": 1.47, "spin_orbit_coupling_included": true, "bare_ionisation_energy_eV": 4.95, "bare_electron_affinity_eV": 3.19}, "film": {"formula": "Hf3AlN", "space_group": "Cmcm", "lattice_lengths_A": [3.295, 11.325, 8.834], "face": "(021)", "cells_in_the_ending": 1, "outer_planes_before_relaxing": "Hf, Hf₂Al at 0.5 Å, N at 1.6 Å, Hf₂Al at 2.7 Å", "on_the_relaxed_bare_face": "each element's outermost atom lies at a depth of 0.0 Å for Hf, 0.2 Å for Al and 1.5 Å for N", "note": "The lattice lengths are the unstrained crystal's, and the bare levels the strained film's.", "bare_work_function_eV": 4.26}, "fit": "4 cells of Hf₃AlN(021) on 4 of MgSiAs₂(101), with [31-2] along [010], in 143.9 Å² and 280 atoms; the film is strained by +2.8% and +1.2% in the plane and −1.3% along its normal", "values": {"electron_barrier_eV": 0.5, "hole_barrier_eV": 1.26, "work_of_separation_J_per_m2": 2.59, "shortest_distance_across_A": 2.41, "interface_dipole_eV": 0.57}, "standard_errors": {}, "definitions": {"electron_barrier_eV": "The substrate's conduction edge less the Fermi level.", "hole_barrier_eV": "The Fermi level less the substrate's valence edge.", "work_of_separation_J_per_m2": "The energy to part the interface into two relaxed slabs, with the film still strained.", "shortest_distance_across_A": "The shortest distance between an atom of the substrate and one of the film.", "interface_dipole_eV": "How far joining raises the film's levels against the substrate's, from where a common vacuum level puts them."}, "search": ["the learned potential PET-MAD, with D3's dispersion, relaxed 120 placings of 6 pairs of endings, and has a work of separation of 2.63 J/m² for this one", "MgSiAs₂(101) is made neutral by a partly filled outer plane, and ends, before relaxing and in 2 cells of its face, in As, Mg₂ at 0.6 Å, As₂ at 1.5 Å, Si₂ at 1.9 Å", "Hf₃AlN ends, before relaxing and in one cell of its face, in Hf, Hf₂Al at 0.5 Å, N at 1.6 Å, Hf₂Al at 2.7 Å"], "other_endings": ["in the same DFT with MgSiAs₂ ending in Mg, As at 0.6 Å, Mg at 1.3 Å, As₂ at 2.1 Å, which ranks 0.60 J/m² behind: electron barrier 0.87 eV, hole barrier 0.89 eV, dipole −0.10 eV and work of separation 1.91 J/m², with a bare ionisation energy of 5.25 eV for MgSiAs₂ and Hf–As nearest across (its joined cell's furthest atom, of Mg, moved 2.59 Å; less sure, for a rearranged joined cell)", "in the same DFT with Hf₃AlN ending in N, Hf₂Al at 1.1 Å, Hf at 1.6 Å, N at 2.4 Å, which ranks 0.82 J/m² behind: electron barrier 0.61 eV, hole barrier 1.15 eV, dipole +0.63 eV and work of separation 1.84 J/m², with a bare work function of 4.44 eV for Hf₃AlN and N–Mg nearest across (its joined cell's furthest atom, of Mg, moved 1.39 Å; less sure, for a rearranged joined cell and the start of a reaction or of mixing)"], "bonding": "shortest distance across 2.41 Å (Al–As, the film's atom first); contacts within 1.17 times their covalent radii and 0.7 Å of both atoms' shortest: Al–As 2.8 per nm² at 2.41–2.78 Å, Al–Si 2.1 per nm² at 2.48–2.58 Å, Hf–As 13.9 per nm² at 2.59–3.09 Å, Hf–Si 6.3 per nm² at 2.62–3.00 Å, Al–Mg 1.4 per nm² at 2.78–2.87 Å, Hf–Mg 4.2 per nm² at 2.95–3.13 Å", "structure": {"cell_A": [[-11.802, 0.0, 0.0], [-5.901, -12.193, 0.0], [0.0, 0.0, 51.84]], "symbols": "As Mg Mg As As Si Si As As Si Si As As Mg Mg As As Mg Mg As As Si Si As As Si Si As As Mg Mg As As Mg Mg As As Si Si As As Si Si As As Mg Mg As As Mg Mg As As Si Si As As Si Si As As Mg Mg As As Mg Mg As As Si Si As As Si Si As As Mg Mg As As Mg Mg As As Si Si As As Si Si As As Mg Mg As As Mg Mg As As Si Si As As Si Si As As Mg Mg As As Mg Mg As As Si Si As As Si Si As As Mg Mg As As Mg Mg As As Si Si As As Si Si As As Mg Mg As As Mg Mg As As Si Si As As Si Si As As Mg Mg As N Hf Al Hf Hf N Hf Hf Al Hf N Hf Al Hf Hf N Hf Hf Al Hf N Hf Al Hf Hf N Hf Hf Al Hf N Hf Al Hf Hf N Hf Hf Al Hf N Hf Al Hf Hf N Hf Hf Al Hf N Hf Al Hf Hf N Hf Hf Al Hf N Hf Al Hf Hf N Hf Hf Al Hf N Hf Al Hf Hf N Hf Hf Al Hf N Hf Al Hf Hf N Hf Hf Al Hf N Hf Al Hf Hf N Hf Hf Al Hf N Hf Al Hf Hf N Hf Hf Al Hf N Hf Al Hf Hf N Hf Hf Al Hf", "substrate_atoms": 160, "positions_from_the_learned_potential_A": [[-7.92, -7.06, 6.5], [-8.53, -4.57, 7.32], [-10.91, -10.95, 7.59], [-7.33, -2.21, 7.5], [-9.98, -8.3, 7.63], [-8.97, -0.52, 8.09], [-12.01, -6.82, 8.15], [-10.77, -4.8, 8.63], [-7.45, -10.93, 8.81], [-11.93, -2.86, 9.4], [-8.7, -9.03, 9.54], [-10.3, -1.23, 9.97], [-7.34, -7.21, 10.1], [-11.77, -11.47, 10.85], [-9.02, -5.23, 10.71], [-7.18, -3.44, 11.41], [-10.08, -9.55, 11.4], [-8.85, -1.56, 12.09], [-11.8, -7.66, 12.09], [-7.38, -11.77, 12.92], [-10.33, -5.68, 12.92], [-8.85, -10.0, 13.38], [-11.8, -3.9, 13.38], [-10.54, -2.02, 14.03], [-7.59, -8.11, 14.03], [-11.8, -0.14, 14.67], [-8.85, -6.23, 14.67], [-10.33, -10.55, 15.13], [-7.38, -4.46, 15.13], [-11.8, -8.57, 15.96], [-8.85, -2.47, 15.96], [-7.16, -0.59, 16.61], [-10.11, -6.69, 16.61], [-8.85, -10.9, 17.26], [-11.8, -4.81, 17.26], [-7.38, -8.92, 18.09], [-10.33, -2.82, 18.09], [-8.85, -7.14, 18.55], [-11.8, -1.04, 18.55], [-10.54, -11.35, 19.19], [-7.59, -5.26, 19.19], [-11.8, -9.47, 19.84], [-8.85, -3.38, 19.84], [-10.33, -7.7, 20.3], [-7.38, -1.6, 20.3], [-11.8, -5.71, 21.13], [-8.85, -11.81, 21.13], [-7.16, -9.93, 21.77], [-10.11, -3.83, 21.77], [-8.85, -8.05, 22.42], [-11.8, -1.95, 22.42], [-7.38, -6.06, 23.25], [-10.33, -12.16, 23.25], [-8.85, -4.28, 23.71], [-11.8, -10.38, 23.71], [-10.54, -8.5, 24.36], [-7.59, -2.4, 24.36], [-11.8, -6.62, 25.0], [-8.85, -0.52, 25.0], [-10.33, -4.84, 25.46], [-7.38, -10.94, 25.46], [-11.8, -2.86, 26.29], [-8.85, -8.95, 26.29], [-7.17, -7.0, 26.98], [-10.07, -0.95, 27.03], [-8.9, -5.12, 27.51], [-11.94, -11.25, 27.6], [-7.34, -3.24, 28.33], [-10.2, -9.42, 28.5], [-8.65, -1.39, 28.9], [-11.66, -7.61, 28.84], [-10.71, -5.54, 29.42], [-7.71, -12.14, 29.82], [-11.47, -5.26, 31.74], [-8.85, -9.78, 30.49], [-9.61, -2.59, 30.76], [-6.83, -8.31, 30.67], [-10.53, -11.76, 30.17], [-8.16, -5.72, 30.4], [-9.87, -8.12, 31.96], [-13.82, -7.06, 6.5], [-2.63, -4.57, 7.32], [-16.81, -10.95, 7.59], [-1.43, -2.21, 7.5], [-4.08, -8.3, 7.63], [-3.06, -0.52, 8.09], [-6.11, -6.82, 8.15], [-4.87, -4.8, 8.63], [-13.35, -10.93, 8.81], [-6.03, -2.86, 9.4], [-14.6, -9.03, 9.54], [-4.4, -1.23, 9.97], [-13.25, -7.21, 10.1], [-5.87, -11.47, 10.85], [-3.12, -5.23, 10.71], [-13.09, -3.44, 11.41], [-15.98, -9.55, 11.4], [-2.95, -1.56, 12.09], [-5.9, -7.66, 12.09], [-13.28, -11.77, 12.92], [-4.43, -5.68, 12.92], [-14.75, -10.0, 13.38], [-5.9, -3.9, 13.38], [-4.64, -2.02, 14.03], [-13.49, -8.11, 14.03], [-5.9, -0.14, 14.67], [-14.75, -6.23, 14.67], [-16.23, -10.55, 15.13], [-13.28, -4.46, 15.13], [-5.9, -8.57, 15.96], [-2.95, -2.47, 15.96], [-1.26, -0.59, 16.61], [-4.21, -6.69, 16.61], [-14.75, -10.9, 17.26], [-5.9, -4.81, 17.26], [-13.28, -8.92, 18.09], [-4.43, -2.82, 18.09], [-14.75, -7.14, 18.55], [-5.9, -1.04, 18.55], [-16.44, -11.35, 19.19], [-13.49, -5.26, 19.19], [-5.9, -9.47, 19.84], [-2.95, -3.38, 19.84], [-4.43, -7.7, 20.3], [-1.48, -1.6, 20.3], [-5.9, -5.71, 21.13], [-14.75, -11.81, 21.13], [-13.06, -9.93, 21.77], [-4.21, -3.83, 21.77], [-14.75, -8.05, 22.42], [-5.9, -1.95, 22.42], [-13.28, -6.06, 23.25], [-16.23, -12.16, 23.25], [-2.95, -4.28, 23.71], [-5.9, -10.38, 23.71], [-4.64, -8.5, 24.36], [-1.69, -2.4, 24.36], [-5.9, -6.62, 25.0], [-2.95, -0.52, 25.0], [-4.43, -4.84, 25.46], [-13.28, -10.94, 25.46], [-5.9, -2.86, 26.29], [-14.75, -8.95, 26.29], [-13.02, -7.13, 26.96], [-4.31, -0.9, 26.88], [-3.03, -5.29, 27.54], [-5.97, -11.41, 27.83], [-13.27, -3.36, 28.41], [-16.23, -9.31, 28.25], [-2.99, -1.64, 28.65], [-5.69, -7.47, 28.74], [-4.45, -5.79, 29.85], [-13.17, -11.88, 29.86], [-6.58, -3.2, 30.52], [-15.44, -9.17, 30.44], [-4.42, -2.22, 30.47], [-13.21, -8.16, 30.59], [-12.39, -2.35, 30.7], [-13.62, -5.33, 30.2], [-16.38, -11.51, 30.77], [-5.35, -0.54, 45.34], [-9.48, -11.88, 44.84], [-5.02, -9.74, 44.58], [-7.84, -9.22, 44.21], [-12.62, -11.51, 44.43], [-8.06, -11.2, 43.2], [-5.05, -7.89, 42.35], [-9.86, -10.18, 42.26], [-5.32, -0.52, 42.1], [-6.64, -10.52, 41.64], [-4.7, -9.6, 40.93], [-13.11, -11.73, 40.17], [-8.55, -9.56, 39.77], [-9.9, -12.08, 39.56], [-5.88, -8.29, 39.51], [-11.64, -11.04, 38.57], [-7.08, -10.73, 37.62], [-6.01, -0.85, 37.57], [-16.21, -9.46, 37.35], [-10.19, -10.36, 36.94], [-8.24, -9.42, 36.24], [-6.3, -8.52, 35.44], [-4.67, -0.32, 35.0], [-13.42, -11.92, 34.87], [-8.0, -11.23, 34.89], [-15.14, -10.84, 33.83], [-10.5, -10.56, 32.97], [-5.01, -9.69, 32.72], [-7.78, -9.54, 32.88], [-6.31, -0.95, 32.23], [-12.72, -9.68, 45.34], [-10.96, -8.83, 44.84], [-6.5, -6.69, 44.58], [-9.32, -6.17, 44.21], [-14.09, -8.46, 44.43], [-9.54, -8.15, 43.2], [-6.53, -4.84, 42.35], [-11.33, -7.13, 42.26], [-12.7, -9.66, 42.1], [-8.12, -7.48, 41.64], [-6.18, -6.55, 40.93], [-14.58, -8.68, 40.17], [-10.02, -6.51, 39.77], [-11.38, -9.03, 39.56], [-7.36, -5.24, 39.51], [-13.12, -7.99, 38.57], [-8.55, -7.69, 37.62], [-13.38, -9.99, 37.57], [-5.9, -6.43, 37.36], [-11.66, -7.32, 36.94], [-9.73, -6.39, 36.24], [-7.82, -5.43, 35.45], [-12.06, -9.43, 35.04], [-14.89, -8.85, 34.84], [-9.38, -8.12, 34.78], [-4.83, -7.77, 33.83], [-12.19, -7.51, 33.02], [-6.66, -6.77, 32.93], [-9.35, -5.93, 32.93], [-13.71, -10.36, 32.18], [-14.2, -6.63, 45.34], [-12.44, -5.78, 44.84], [-7.97, -3.64, 44.58], [-10.79, -3.12, 44.21], [-3.76, -5.41, 44.43], [-11.01, -5.1, 43.2], [-8.0, -1.79, 42.35], [-12.81, -4.08, 42.26], [-14.17, -6.61, 42.1], [-9.59, -4.43, 41.64], [-7.65, -3.5, 40.93], [-4.26, -5.63, 40.17], [-11.5, -3.47, 39.77], [-12.85, -5.98, 39.56], [-8.83, -2.19, 39.51], [-2.79, -4.94, 38.57], [-10.03, -4.64, 37.62], [-14.86, -6.94, 37.57], [-7.38, -3.37, 37.35], [-13.18, -4.21, 36.94], [-11.22, -3.3, 36.23], [-9.27, -2.43, 35.41], [-13.6, -6.33, 35.11], [-4.59, -5.79, 34.89], [-11.02, -5.07, 34.89], [-6.29, -4.76, 33.83], [-13.58, -4.41, 33.08], [-7.9, -3.6, 32.71], [-10.86, -3.16, 32.88], [-3.47, -7.04, 32.21], [-3.87, -3.59, 45.34], [-2.11, -2.74, 44.84], [-9.45, -0.6, 44.58], [-0.47, -0.07, 44.21], [-5.24, -2.36, 44.43], [-12.49, -2.06, 43.2], [-15.38, -10.93, 42.35], [-2.48, -1.03, 42.26], [-3.84, -3.56, 42.1], [-11.07, -1.38, 41.64], [-9.13, -0.45, 40.93], [-5.73, -2.59, 40.17], [-1.17, -0.42, 39.77], [-2.53, -2.93, 39.56], [-16.21, -11.33, 39.51], [-4.27, -1.89, 38.57], [-11.5, -1.59, 37.62], [-4.53, -3.9, 37.57], [-8.85, -0.33, 37.35], [-2.79, -1.19, 37.02], [-0.85, -0.28, 36.23], [-16.63, -11.51, 35.43], [-3.28, -3.15, 35.02], [-6.09, -2.79, 34.87], [-12.38, -1.93, 34.76], [-7.76, -1.69, 33.82], [-3.18, -1.36, 32.74], [-9.57, -0.68, 32.89], [-6.51, -12.14, 32.65], [-4.76, -4.22, 32.25]], "relaxed_positions_A": [[-7.92, -7.06, 6.5], [-8.53, -4.57, 7.32], [-10.91, -10.95, 7.59], [-7.33, -2.21, 7.5], [-9.98, -8.3, 7.63], [-8.97, -0.52, 8.09], [-12.01, -6.82, 8.15], [-10.77, -4.8, 8.63], [-7.45, -10.93, 8.81], [-11.93, -2.86, 9.4], [-8.7, -9.03, 9.54], [-10.3, -1.23, 9.97], [-7.34, -7.21, 10.1], [-11.77, -11.47, 10.85], [-9.02, -5.23, 10.71], [-7.18, -3.44, 11.41], [-10.08, -9.55, 11.4], [-8.85, -1.56, 12.09], [-11.8, -7.66, 12.09], [-7.38, -11.77, 12.92], [-10.33, -5.68, 12.92], [-8.85, -10.0, 13.38], [-11.8, -3.9, 13.38], [-10.54, -2.02, 14.03], [-7.59, -8.11, 14.03], [-11.8, -0.14, 14.67], [-8.85, -6.23, 14.67], [-10.33, -10.55, 15.13], [-7.38, -4.46, 15.13], [-11.8, -8.57, 15.96], [-8.85, -2.47, 15.96], [-7.16, -0.59, 16.61], [-10.11, -6.69, 16.61], [-8.85, -10.9, 17.26], [-11.8, -4.81, 17.26], [-7.38, -8.92, 18.09], [-10.33, -2.82, 18.09], [-8.85, -7.14, 18.55], [-11.8, -1.04, 18.55], [-10.54, -11.35, 19.19], [-7.59, -5.26, 19.19], [-11.8, -9.47, 19.84], [-8.85, -3.38, 19.84], [-10.33, -7.7, 20.3], [-7.38, -1.6, 20.3], [-11.8, -5.71, 21.13], [-8.85, -11.81, 21.13], [-7.16, -9.93, 21.77], [-10.11, -3.83, 21.77], [-8.85, -8.05, 22.42], [-11.8, -1.95, 22.42], [-7.38, -6.06, 23.25], [-10.33, -12.16, 23.25], [-8.85, -4.28, 23.71], [-11.8, -10.38, 23.71], [-10.54, -8.5, 24.36], [-7.59, -2.4, 24.36], [-11.8, -6.62, 25.0], [-8.85, -0.52, 25.0], [-10.33, -4.84, 25.46], [-7.38, -10.94, 25.46], [-11.8, -2.86, 26.29], [-8.85, -8.95, 26.29], [-7.21, -6.99, 26.95], [-10.07, -0.95, 27.02], [-8.91, -5.09, 27.53], [-11.88, -11.26, 27.6], [-7.29, -3.26, 28.38], [-10.19, -9.38, 28.48], [-8.58, -1.35, 28.88], [-11.7, -7.6, 28.83], [-10.64, -5.59, 29.44], [-7.63, -12.23, 29.87], [-11.46, -5.27, 31.72], [-9.03, -9.57, 30.55], [-9.59, -2.46, 30.79], [-6.89, -8.3, 30.75], [-10.39, -11.79, 30.17], [-7.98, -5.57, 30.39], [-10.04, -8.02, 31.97], [-13.82, -7.06, 6.5], [-2.63, -4.57, 7.32], [-16.81, -10.95, 7.59], [-1.43, -2.21, 7.5], [-4.08, -8.3, 7.63], [-3.06, -0.52, 8.09], [-6.11, -6.82, 8.15], [-4.87, -4.8, 8.63], [-13.35, -10.93, 8.81], [-6.03, -2.86, 9.4], [-14.6, -9.03, 9.54], [-4.4, -1.23, 9.97], [-13.25, -7.21, 10.1], [-5.87, -11.47, 10.85], [-3.12, -5.23, 10.71], [-13.09, -3.44, 11.41], [-15.98, -9.55, 11.4], [-2.95, -1.56, 12.09], [-5.9, -7.66, 12.09], [-13.28, -11.77, 12.92], [-4.43, -5.68, 12.92], [-14.75, -10.0, 13.38], [-5.9, -3.9, 13.38], [-4.64, -2.02, 14.03], [-13.49, -8.11, 14.03], [-5.9, -0.14, 14.67], [-14.75, -6.23, 14.67], [-16.23, -10.55, 15.13], [-13.28, -4.46, 15.13], [-5.9, -8.57, 15.96], [-2.95, -2.47, 15.96], [-1.26, -0.59, 16.61], [-4.21, -6.69, 16.61], [-14.75, -10.9, 17.26], [-5.9, -4.81, 17.26], [-13.28, -8.92, 18.09], [-4.43, -2.82, 18.09], [-14.75, -7.14, 18.55], [-5.9, -1.04, 18.55], [-16.44, -11.35, 19.19], [-13.49, -5.26, 19.19], [-5.9, -9.47, 19.84], [-2.95, -3.38, 19.84], [-4.43, -7.7, 20.3], [-1.48, -1.6, 20.3], [-5.9, -5.71, 21.13], [-14.75, -11.81, 21.13], [-13.06, -9.93, 21.77], [-4.21, -3.83, 21.77], [-14.75, -8.05, 22.42], [-5.9, -1.95, 22.42], [-13.28, -6.06, 23.25], [-16.23, -12.16, 23.25], [-2.95, -4.28, 23.71], [-5.9, -10.38, 23.71], [-4.64, -8.5, 24.36], [-1.69, -2.4, 24.36], [-5.9, -6.62, 25.0], [-2.95, -0.52, 25.0], [-4.43, -4.84, 25.46], [-13.28, -10.94, 25.46], [-5.9, -2.86, 26.29], [-14.75, -8.95, 26.29], [-13.02, -7.15, 26.94], [-4.25, -0.92, 26.92], [-3.12, -5.42, 27.57], [-5.97, -11.42, 27.86], [-13.29, -3.51, 28.35], [-16.25, -9.3, 28.26], [-2.92, -1.73, 28.68], [-5.77, -7.5, 28.74], [-4.58, -5.81, 29.85], [-13.07, -11.85, 29.84], [-6.58, -3.03, 30.58], [-15.54, -9.1, 30.48], [-4.36, -2.24, 30.53], [-13.23, -8.16, 30.61], [-12.33, -2.45, 30.56], [-13.77, -5.28, 30.29], [-16.22, -11.43, 30.8], [-5.39, -0.52, 45.37], [-9.52, -11.87, 44.87], [-5.06, -9.73, 44.61], [-7.88, -9.21, 44.24], [-12.65, -11.5, 44.47], [-8.1, -11.19, 43.23], [-5.09, -7.87, 42.38], [-9.89, -10.17, 42.29], [-5.36, -0.5, 42.13], [-6.68, -10.51, 41.67], [-4.74, -9.58, 40.96], [-13.15, -11.72, 40.2], [-8.59, -9.55, 39.8], [-9.94, -12.07, 39.59], [-5.92, -8.27, 39.54], [-11.68, -11.02, 38.6], [-7.12, -10.72, 37.65], [-6.04, -0.84, 37.6], [-16.25, -9.45, 37.39], [-10.21, -10.35, 36.98], [-8.27, -9.4, 36.25], [-6.33, -8.49, 35.48], [-4.69, -0.25, 35.02], [-13.43, -11.87, 34.9], [-7.96, -11.19, 34.85], [-15.15, -10.79, 33.89], [-10.52, -10.53, 32.97], [-5.08, -9.71, 32.81], [-7.84, -9.48, 32.84], [-6.31, -0.88, 32.25], [-12.76, -9.67, 45.37], [-11.0, -8.82, 44.87], [-6.54, -6.68, 44.61], [-9.36, -6.16, 44.24], [-14.13, -8.45, 44.47], [-9.58, -8.14, 43.23], [-6.57, -4.82, 42.38], [-11.37, -7.12, 42.29], [-12.73, -9.65, 42.13], [-8.16, -7.46, 41.67], [-6.22, -6.54, 40.96], [-14.62, -8.67, 40.2], [-10.06, -6.5, 39.8], [-11.41, -9.02, 39.59], [-7.39, -5.22, 39.54], [-13.16, -7.98, 38.6], [-8.59, -7.67, 37.65], [-13.42, -9.98, 37.6], [-5.94, -6.41, 37.39], [-11.69, -7.29, 36.99], [-9.76, -6.36, 36.29], [-7.83, -5.42, 35.48], [-12.07, -9.38, 35.08], [-14.9, -8.83, 34.87], [-9.4, -8.08, 34.78], [-4.82, -7.77, 33.88], [-12.33, -7.46, 33.05], [-6.63, -6.71, 32.97], [-9.32, -5.93, 32.91], [-13.76, -10.38, 32.14], [-14.24, -6.62, 45.37], [-12.47, -5.77, 44.87], [-8.01, -3.63, 44.61], [-10.83, -3.11, 44.24], [-3.8, -5.4, 44.47], [-11.05, -5.09, 43.23], [-8.04, -1.78, 42.38], [-12.84, -4.07, 42.29], [-14.21, -6.6, 42.13], [-9.63, -4.42, 41.67], [-7.69, -3.49, 40.96], [-4.3, -5.62, 40.2], [-11.54, -3.45, 39.8], [-12.89, -5.97, 39.59], [-8.87, -2.18, 39.54], [-2.83, -4.93, 38.6], [-10.07, -4.63, 37.65], [-14.9, -6.93, 37.6], [-7.41, -3.35, 37.39], [-13.19, -4.2, 36.99], [-11.23, -3.29, 36.26], [-9.28, -2.38, 35.47], [-13.62, -6.28, 35.16], [-4.6, -5.77, 34.93], [-11.01, -5.03, 34.86], [-6.3, -4.7, 33.89], [-13.56, -4.42, 33.1], [-7.93, -3.57, 32.76], [-10.89, -3.13, 32.83], [-3.54, -7.01, 32.23], [-3.91, -3.57, 45.37], [-2.15, -2.72, 44.87], [-9.49, -0.58, 44.61], [-0.51, -0.06, 44.24], [-5.28, -2.35, 44.47], [-12.53, -2.04, 43.23], [-15.42, -10.92, 42.38], [-2.52, -1.02, 42.29], [-3.88, -3.55, 42.13], [-11.11, -1.37, 41.67], [-9.17, -0.44, 40.96], [-5.77, -2.57, 40.2], [-1.21, -0.4, 39.8], [-2.56, -2.92, 39.59], [-16.25, -11.32, 39.54], [-4.31, -1.88, 38.6], [-11.54, -1.58, 37.65], [-4.57, -3.88, 37.6], [-8.87, -0.31, 37.39], [-2.84, -1.18, 37.02], [-0.88, -0.26, 36.25], [-16.64, -11.5, 35.49], [-3.27, -3.18, 35.05], [-6.07, -2.74, 34.91], [-12.37, -1.92, 34.76], [-7.74, -1.67, 33.87], [-3.24, -1.39, 32.82], [-9.54, -0.64, 32.96], [-6.56, -12.16, 32.57], [-4.79, -4.22, 32.27]], "largest_force_eV_per_A": 0.043}, "notes_on_the_results": {"warnings": ["MgSiAs₂'s bare levels, and so the dipole, are those of its partly filled plane, and may be far from a real surface's. So may the line-up, where the crystals hardly bond.", "The joined cell has rearranged, moving an atom of Mg in MgSiAs₂ by 2.7 Å, and another search could end elsewhere.", "The crystals have begun to react or mix, and the values include that. These atoms have lost at least half of their shortest bonds to their own crystal, and are bonded to the other: 1 Si of MgSiAs₂ (from As to Al), 1 As of MgSiAs₂ (from Mg to Al) and 1 As of MgSiAs₂ (from Mg to Hf)."]}, "run_times": ["structure search with the learned potential PET-MAD and D3 (280 atoms): 2,079 s on 16 vCPUs (AMD EPYC).", "r²SCAN+rVV10 potentials and edges of a bulk crystal in our DFT code (8 atoms): 14 s on 16 vCPUs (Intel Xeon).", "HSE06 band edges of a bulk crystal in our DFT code (8 atoms): 16 s on 16 vCPUs (AMD EPYC).", "r²SCAN+rVV10 relaxation of a slab in our DFT code, 6 runs (120 to 280 atoms): 334 to 5,333 s each on 16 vCPUs (AMD EPYC, Intel Xeon).", "r²SCAN+rVV10 single point of a slab in our DFT code, 3 runs (280 atoms): 1,298 to 2,745 s each on 60 vCPUs (AMD EPYC, Intel Xeon).", "r²SCAN+rVV10 single point of a slab in our DFT code, 4 runs (120 to 160 atoms): 404 to 1,295 s each on 16 vCPUs (AMD EPYC, Intel Xeon).", "r²SCAN+rVV10 relaxation of a slab in our DFT code (280 atoms): 1,513 s on 60 vCPUs (AMD EPYC).", "r²SCAN+rVV10 relaxation of a slab in our DFT code, with no result as it stopped with an error, 2 runs: 1,125 to 2,323 s each on 16 vCPUs (AMD EPYC)."]}